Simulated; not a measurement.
{"property": "wetting of a surface by a metal: the energies of its first pseudomorphic layers", "metal": "Mg", "substrate": "Zr(0001)", "series": ["Whole layers on Zr(0001), by the metal", "Whole layers of Mg, by the substrate"], "slab": "The slab was cut from the bulk crystal, and its lowest 2 atoms are held. Its cell has 8 atoms.", "method": "Plane-wave PAW DFT, with a dipole correction, a 15×15 k-mesh and 0.15 eV of Gaussian smearing, from which the energies are extrapolated to none. r²SCAN+rVV10 (cutoff 450 eV) chose the structures. PBEsol (420 eV), rev-vdW-DF2 (420 eV) and RPBE (420 eV) relaxed those again wherever they give a value, with no wider search. Each of these has its own lattice constant, with r²SCAN+rVV10's c/a. In the DFT code each final energy had a search for lower electronic states with collinear spins, which doesn't try every magnetic order. There is no spin–orbit, zero-point or thermal term, and no vibrations were calculated. The free atom is in each method's lowest state, which needn't be the real atom's.", "search": "Each layer has one atom in the face's smallest cell. It was relaxed from each deep hollow of the best stack so far. Each method then relaxed the best again from a shifted start with no symmetry, while the other places may be saddles. The buried layer began as the first, with its atom and the substrate's top one swapped. The face's smallest cell allows nothing with a longer period, such as a slightly denser or looser layer, a dislocation, a ripple, or an alloy or antiferromagnetic order within a layer, any of which could lie lower. The clean face is unreconstructed too, which favours wetting where the real one reconstructs.", "definitions": "A layer's energy is the best stack's with it less the best without it, for each atom, over the unstrained bulk metal. If the first is negative, a whole layer is lower than large islands on this bare surface, so the metal wets it in equilibrium. If it's positive, this pseudomorphic layer alone doesn't wet.", "known_errors": "This method missed our own mark against measurements. In r²SCAN+rVV10 the first layer's sign gave the observed growth in 29 of 35 pairs, and wrongly said 'wets' in 1 and 'does not wet' in 5, while guessing that metals alone are wetted gets 29. Most of the latter misses are cobalt's. Real growth needn't be in equilibrium, and no nitride or carbide was among those pairs. On twelve of their own faces, metals' layers, which should be zero, were within 0.04 eV of it (about 1% of their cohesive energies). The smallest cell can hold a layer that isn't stable. Growing a stack layer by layer can miss a lower one. ", "doubts": ["Some of these results are doubtful; see the notes after them."], "layers'_energies_over_the_bulk_metal_eV": {"layer 1": {"r²SCAN+rVV10": -0.43, "PBEsol": -0.43, "rev-vdW-DF2": -0.43, "RPBE": -0.38}, "layer 2": {"r²SCAN+rVV10": -0.09, "PBEsol": -0.08, "rev-vdW-DF2": -0.09, "RPBE": -0.09}, "layer 3": {"r²SCAN+rVV10": -0.05, "PBEsol": -0.05, "rev-vdW-DF2": -0.05, "RPBE": -0.05}}, "agreement_on_the_sign": {"layer 1": "all 4 methods agree", "layer 2": "all 4 methods agree", "layer 3": "all 4 methods agree"}, "first_layer's_change_of_the_surface_energy_J_per_m2": {"r²SCAN+rVV10": -0.76, "PBEsol": -0.78, "rev-vdW-DF2": -0.78, "RPBE": -0.65}, "first_layer's_binding_against_free_atoms_eV": {"r²SCAN+rVV10": 2.24, "PBEsol": 2.14, "rev-vdW-DF2": 1.8, "RPBE": 1.71}, "first_layer_buried_under_the_substrate's_top_layer_over_lying_on_it_eV": {"r²SCAN+rVV10": 0.75, "PBEsol": 0.76, "rev-vdW-DF2": 0.77, "RPBE": 0.67}, "free_atom's_unpaired_electrons": {"r²SCAN+rVV10": 0.0, "PBEsol": 0.0, "rev-vdW-DF2": 0.0, "RPBE": 0.0}, "bulk_metal_cohesive_energy_eV": {"r²SCAN+rVV10": 1.82, "PBEsol": 1.72, "rev-vdW-DF2": 1.37, "RPBE": 1.33}, "in_r²SCAN+rVV10": {"surface_cell_ang": [[3.234, 0.0], [1.617, 2.8]], "bulk_metal": "hcp, with a = 3.177 Å and c = 5.141 Å", "principal_strains_of_the_layers_percent": {"against its own hcp (0001)": [1.8, 1.8]}, "clean_slab": {"work_function_eV": 4.08}, "with 1 layer": {"neighbours_beneath_from_the_first_layer_up": ["3 Zr at 3.23 Å"], "top_layer's_other_places_over_this_one_eV": {"3 Zr at 3.21 Å, and straight above Zr at a depth of 5.11 Å": 0.02}, "Hirshfeld_moments_from_the_first_layer_up_muB": [0.0], "work_function_eV": 4.17, "atoms_ang": ["Zr 0.000 0.000 2.000", "Zr 3.234 1.867 4.569", "Zr 0.002 0.000 7.166", "Zr 3.237 1.868 9.743", "Zr 0.005 0.001 12.298", "Zr 3.240 1.869 14.863", "Zr 0.008 0.002 17.461", "Zr 3.242 1.869 19.955", "Mg 6.476 3.737 22.595"]}, "with 2 layers": {"neighbours_beneath_from_the_first_layer_up": ["3 Zr at 3.24 Å", "3 Mg at 3.21 Å, and straight above Zr at a depth of 5.26 Å"], "top_layer's_other_places_over_this_one_eV": {"3 Mg at 3.22 Å, and straight above Zr at a depth of 7.78 Å": 0.01}, "Hirshfeld_moments_from_the_first_layer_up_muB": [0.0, 0.0], "work_function_eV": 4.1, "atoms_ang": ["Zr 0.000 0.000 2.000", "Zr 3.234 1.867 4.569", "Zr -0.002 0.000 7.166", "Zr 3.231 1.867 9.743", "Zr -0.004 0.000 12.298", "Zr 3.229 1.866 14.871", "Zr -0.005 0.000 17.462", "Zr 3.229 1.867 19.972", "Mg 6.462 3.734 22.620", "Mg 8.079 4.667 25.235"]}, "with 3 layers": {"neighbours_beneath_from_the_first_layer_up": ["3 Zr at 3.23 Å", "3 Mg at 3.20 Å, and straight above Zr at a depth of 5.23 Å", "3 Mg at 3.20 Å, and straight above Mg at a depth of 5.19 Å"], "top_layer's_other_places_over_this_one_eV": {"3 Mg at 3.22 Å, and straight above Zr at a depth of 10.38 Å": 0.03}, "Hirshfeld_moments_from_the_first_layer_up_muB": [0.0, 0.0, 0.0], "work_function_eV": 3.99, "atoms_ang": ["Zr 0.000 0.000 2.000", "Zr 3.234 1.867 4.569", "Zr -0.001 0.001 7.168", "Zr 3.231 1.869 9.746", "Zr -0.003 0.003 12.300", "Zr 3.230 1.871 14.877", "Zr -0.004 0.004 17.466", "Zr 3.230 1.872 19.976", "Mg 6.465 3.739 22.614", "Mg 8.083 4.672 25.208", "Mg 11.317 6.539 27.808"]}, "with the buried layer": {"top_atoms_ang": ["Zr 3.231 1.868 14.897", "Zr -0.004 0.001 17.389", "Mg 3.229 1.868 20.054", "Zr 6.462 3.735 22.683"]}}, "notes_on_the_results": {"doubts": ["The clean slab is magnetic in r²SCAN+rVV10 and RPBE, which may be an artefact, and the energies there include whatever of that magnetism the metal quenches."]}, "run_times": ["r²SCAN+rVV10 relaxation of a bulk metal in the DFT code, 2 runs (2 atoms): 15 s each on 8 vCPUs (AMD EPYC).", "r²SCAN+rVV10 relaxation of a clean slab (8 atoms): 281 s on 16 vCPUs (AMD EPYC).", "r²SCAN+rVV10 relaxation of whole layers, with the search for lower states, in the DFT code, 8 runs (9 to 11 atoms): 436 to 1,103 s each on 8 vCPUs (AMD EPYC).", "r²SCAN+rVV10 relaxation of whole layers from a shifted start, with no symmetry, in the DFT code, 4 runs (9 to 11 atoms): 121 to 185 s each on 8 vCPUs (AMD EPYC).", "PBEsol relaxation of a bulk metal in the DFT code, 2 runs (2 atoms): 7 to 10 s each on 8 vCPUs (AMD EPYC).", "PBEsol relaxation of a clean slab (8 atoms): 15 s on 16 vCPUs (AMD EPYC).", "PBEsol relaxation of whole layers, with the search for lower states, in the DFT code, 4 runs (9 to 11 atoms): 113 to 231 s each on 8 vCPUs (AMD EPYC).", "PBEsol relaxation of whole layers from a shifted start, with no symmetry, in the DFT code, 4 runs (9 to 11 atoms): 37 to 211 s each on 8 vCPUs (AMD EPYC).", "rev-vdW-DF2 relaxation of a bulk metal in the DFT code, 2 runs (2 atoms): 13 to 14 s each on 8 vCPUs (AMD EPYC).", "rev-vdW-DF2 relaxation of a clean slab (8 atoms): 19 s on 16 vCPUs (AMD EPYC).", "rev-vdW-DF2 relaxation of whole layers, with the search for lower states, in the DFT code, 4 runs (9 to 11 atoms): 197 to 360 s each on 8 vCPUs (AMD EPYC).", "rev-vdW-DF2 relaxation of whole layers from a shifted start, with no symmetry, in the DFT code, 4 runs (9 to 11 atoms): 52 to 187 s each on 8 vCPUs (AMD EPYC).", "RPBE relaxation of a bulk metal in the DFT code, 2 runs (2 atoms): 7 to 9 s each on 8 vCPUs (AMD EPYC).", "RPBE relaxation of a clean slab (8 atoms): 21 s on 16 vCPUs (AMD EPYC).", "RPBE relaxation of whole layers, with the search for lower states, in the DFT code, 4 runs (9 to 11 atoms): 266 to 364 s each on 8 vCPUs (AMD EPYC).", "RPBE relaxation of whole layers from a shifted start, with no symmetry, in the DFT code, 4 runs (9 to 11 atoms): 133 to 193 s each on 8 vCPUs (AMD EPYC).", "r²SCAN+rVV10 single point of a clean slab, with the search for lower states, in the DFT code (8 atoms): 159 s on 16 vCPUs (AMD EPYC).", "r²SCAN+rVV10 states of a free atom in the DFT code (1 atoms): 36 s on 8 vCPUs (AMD EPYC).", "PBEsol single point of a clean slab, with the search for lower states, in the DFT code (8 atoms): 40 s on 16 vCPUs (AMD EPYC).", "PBEsol states of a free atom in the DFT code (1 atoms): 6 s on 8 vCPUs (AMD EPYC).", "rev-vdW-DF2 single point of a clean slab, with the search for lower states, in the DFT code (8 atoms): 49 s on 16 vCPUs (AMD EPYC).", "rev-vdW-DF2 states of a free atom in the DFT code (1 atoms): 15 s on 8 vCPUs (AMD EPYC).", "RPBE single point of a clean slab, with the search for lower states, in the DFT code (8 atoms): 95 s on 16 vCPUs (AMD EPYC).", "RPBE states of a free atom in the DFT code (1 atoms): 7 s on 8 vCPUs (AMD EPYC)."]}